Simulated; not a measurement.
{"film": "amorphous In–Ga–Zn oxide (In:Ga:Zn = 2:1:3)", "defect": "an added N₂ molecule", "series": "N₂ molecules in amorphous In–Ga–Zn oxide (In:Ga:Zn = 2:1:3), from site to site", "method": "Plane-wave PAW DFT in our DFT code, at the one k-point (¼, ¼, ¼) and at the film's own fixed lattice. r²SCAN found the structures, with the middle of a smooth cutoff at 330 eV in the searches and then at 540 eV. HSE06, DD-PBE0 and HISS are single points at those structures, at 510 eV. DD-PBE0 has 1/ε∞ = 0.26 of exact exchange, by the film's calculated ε∞, and HISS is a double range-separated hybrid. An even number of electrons was relaxed without spin, and then tested for a lower magnetic state in r²SCAN, but not in the hybrids. \"HSE06, relaxed\" is no single point, but has each structure converged again in HSE06. At each charge DFT relaxed starting structures about the site. Where a first round of those gave a form of the wanted sort, with an even number of electrons, a learned potential proposed more. The lowest form of that sort was taken, which needn't be the lowest in the cell. Where hops were searched, it then settled, step by step, into any lower minimum that it reaches with its charge kept, either over less than 0.2 eV or, if that minimum is no hop away, by a way no higher than its lowest hop. The film wasn't annealed about it. Only whole, neutral N₂ was searched. The first starts lay within about 3.5 Å of the chosen O, and were followed wherever they relaxed to. No dispersion correction was added, which would lower a molecule's energy in the film. Its turning and rattling are treated as harmonic vibrations, which is crude in a wide void. A formation energy counts from the free molecule at rest. The edges are from a 2×2×2 mesh through Γ. Electrons that spread over more than a quarter of the atoms are the band's, and give no value. Atoms' charges and spins, lengths and harmonic wavenumbers are r²SCAN's, the last with all but the defect's own atoms held. A free energy adds the ideal gases, those atoms' modes and an O₂'s spin states, less the chosen O's three modes for each O of the film that those atoms include or replace, and no other change in the film's vibrations or edges. To see whether the glass itself had relaxed, each of r²SCAN's forms was undone and relaxed, which can miss a gain. A form one hop away wasn't, and may include one. It's the end of a hop that was recorded, and others may end lower. In, Ga and Zn count as bonded to O, F or N within 2.65, 2.35 and 2.5 Å, and to Cl within 0.35 more. Two anions are bonded within 2.1 Å, or 2.3 with Cl. A metal's count of O leaves out an added O₂. Its bond to O is broken or made if it passes that length by 0.15 Å on both sides. Coordinates are in Å from the middle of the defect's anions, or from the O that has most of a lone hole, as are a form's distances to the chosen site and to other forms. The film's change leaves out any atom that is added or taken out, with its bonds.", "film's_making": "The film is modelled by 7 cubic, periodic and stoichiometric cells of 162 atoms, with no surface and no hydrogen of their own. A learned potential cooled each from a melt, at 10 K/ps from 1,900 to 700 K, at no pressure. 3 more of this film's cells were dropped for beginning to crystallise. r²SCAN relaxed the cells to zero pressure, though a cube keeps a shear stress of about 1 GPa, and aged them: it put a vacancy (neutral, and +2) or a proton at each O, or a hydride beside each metal atom, relaxed, undid that and relaxed again, and kept any form that was over 0.04 eV lower with no O–O or metal–metal bond. A wider search can still find lower ones. A sputtered or ALD film isn't made so, and its structure may differ.", "known_errors": "At 30 sites of ten such defects in three compositions, r²SCAN's search was repeated with up to twice the starts and other random shakes. Of their 55 forms, 51 kept their energy within 0.05 eV. The other four differed by 0.3 to 0.5 eV (20 to 35% of r²SCAN's mean gap), two each way, so a search can miss a lower form. In cells four times as large, relaxed again in r²SCAN at the lower cutoff and with no new search, 55 formation energies moved by 0.13 eV, and 39 levels by 0.12 (root mean squares; both about 9% of that gap). Those of charged added O, of two holes and of two trapped electrons moved by up to 0.5. At the same structures, 16 r²SCAN levels differed in VASP by 0.04 eV, and 47 formation energies by 0.08 (root mean squares; 3 and 6% of that gap).", "lab_check": "No energy or level of this defect in an amorphous film was compared with a measurement, so those and their trends with composition are unchecked.", "cell": {"atoms": "In24 Ga12 Zn36 O90", "side_Å": 12.69, "film's_density_g/cm³": 6.06}, "site": "cell 3, site 130, an O that was chosen beside its cell's widest void", "cell's_gap_eV": {"r²SCAN": 1.1, "HSE06": 2.27, "DD-PBE0": 3.06, "HISS": 3.16, "HSE06, relaxed": 2.33}, "charges": [{"charge": "0", "starting_structures": "27", "it_is": "an N₂ molecule", "bonds": ["N–N at 1.098 Å"], "its_anions": [{"atom": "N", "its_metals_(and_how_many_O_each_has)": "none", "Bader_charge_e": -0.03}, {"atom": "N", "its_metals_(and_how_many_O_each_has)": "Zn at 2.48 Å (4 O)", "Bader_charge_e": -0.11}], "from_the_chosen_site_Å": 2.49, "film's_change": {"furthest_move": "O by 0.49 Å"}, "atoms_within_3.5_Å_xyz": "N -0.07 -0.49 0.23; N 0.07 0.49 -0.23; O -2.44 -0.74 0.52; O 1.12 -0.28 2.34; O -0.34 -1.58 -2.06; Zn 1.17 -0.41 -2.41; In 2.59 -0.26 0.90; Ga -2.53 1.07 0.85; O 2.50 -0.91 -1.11; Zn -0.25 2.69 -1.33; O -1.36 1.54 2.22; O -2.00 2.25 -0.41; In -2.41 -1.24 -1.60; Zn 0.27 -1.94 2.47; O 0.71 3.06 0.32; O 0.54 1.49 -2.74; Zn 0.27 -3.12 -0.93; Ga -0.17 2.89 1.92", "its_own_atoms'_wavenumbers_cm⁻¹": [2337, 303, 254, 230, 206, 165], "formation_energy_eV": {"r²SCAN": 1.8, "HSE06": 2.2, "DD-PBE0": 2.17, "HISS": 2.04, "HSE06, relaxed": 2.2}, "to_add_for_a_free_energy_eV": {"against": "1 bar of N₂", "100 °C": 0.63}}], "note_on_the_runs": "A run of rough relaxations has up to four, with the time of all and the steps of the longest.", "run_times": ["rough r²SCAN relaxations of a search, in our DFT code, 9 runs (162 to 164 atoms): 70 to 953 s each on 4 vCPUs (AMD EPYC, Intel Xeon).", "relaxations with a learned potential, and not DFT (164 atoms): 6 s on one shared H100.", "r²SCAN relaxation and single point, in our DFT code, 2 runs (162 to 164 atoms): 152 to 406 s each on 8 vCPUs (AMD EPYC, Intel Xeon).", "single points in HSE06, DD-PBE0, HISS, with the search for lower states, in our DFT code (164 atoms): 640 s on 16 vCPUs (AMD EPYC).", "HSE06 relaxation and single point, in our DFT code (164 atoms): 683 s on 16 vCPUs (AMD EPYC).", "r²SCAN force constants by finite differences, in our DFT code, 2 runs (162 to 164 atoms): 376 to 649 s each on 8 vCPUs (Intel Xeon).", "the molecule N₂ in each method, with its modes, in our DFT code (2 atoms): 130 s on 8 vCPUs (AMD EPYC).", "single points in HSE06, DD-PBE0, HISS, with the search for lower states, in our DFT code (162 atoms): 67 s on one H100.", "HSE06 relaxation and single point, in our DFT code (162 atoms): 28 s on one H100.", "single points in r²SCAN, HSE06, DD-PBE0, HISS, with the search for lower states, in our DFT code (162 atoms): 111 s on one H100.", "single points in HSE06, with the search for lower states, in our DFT code (162 atoms): 37 s on one H100."]}